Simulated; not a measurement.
{"formula": "Fr2LiMnH6", "space_group": "P-3m1", "property": "band gap", "method": {"name": "HSE06, without phonons or spin–orbit coupling, but for the values that name the coupling", "program": "dft", "known_error": "In our tests on 44 magnetic insulators of 3d metals, HSE06 missed the measured gap, mostly an edge of absorption, by 0.7 eV on average, and was usually too wide."}, "notes": ["Whether the gap is direct is judged in the zone of the magnetic cell, which is twice as large as the crystal's primitive cell and folds its bands.", "Excitations within a partly filled d shell can absorb light far below this gap.", "That is with the moments along c, and is only an estimate, since a magnet's band edges may be other states in the two methods.", "The remaining notes are on the crystal's structure and ground state.", "Nearly all the compounds of Fr from which the hull is built are copies of like elements' compounds, so a missing competing phase is likelier than usual.", "r²SCAN can choose the wrong magnetic order, or give one to a crystal that really has none."], "caution": "The crystal's structure or ground state is in some doubt; see the notes after the results.", "values": {"band_gap_eV": 2.76, "gap_type": "direct", "least_direct_gap_eV": 2.76, "band_gap_with_spin_orbit_eV": 2.75}, "structure": {"cell": {"a": 6.339, "c": 4.928}, "sites": [["Fr", "2d", "1/3", "2/3", 0.2356], ["Li", "1a", 0, 0, 0], ["Mn", "1b", 0, 0, 0.5], ["H", "6i", 0.1223, 0.8777, 0.7019]], "relaxed_in": "r²SCAN", "starting_structure": "a guess, made by putting other elements into another crystal's structure, with its cell estimated from like compounds, by learned potentials and a fit to DFT's volumes"}, "ground_state": {"method": "r²SCAN", "program": "dft", "energy_above_hull_meV_per_atom": 0, "band_gap_eV": 0.87, "band_gap_with_spin_orbit_eV": 0.86, "magnetic_order": "antiferromagnetic", "kind_of_order_is_decided_in_this_method": false}, "notes_on_the_results": {"notes": ["The gap with spin–orbit coupling is HSE06's, less the 0.01 eV that the coupling takes from the gap in r²SCAN on this structure.", "The remaining notes are on the crystal's structure and ground state.", "The magnetic order is undecided, since the lowest states are too close to rank with confidence.", "The gap depends on the order: in r²SCAN and on the same k-points, another state, with a net moment of 2.0 μB per formula unit, has a gap that is 0.06 eV narrower.", "A non-collinear magnetic order, of which none was calculated, is likely to be lower."]}, "run_times": {"this_property": ["HSE06 single point with band energies (20 atoms, 30 k-points, bands at 6 k-points, spin-polarised): 30 s on 32 vCPUs (Intel Xeon)."]}}